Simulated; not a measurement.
{"formula": "Ba4Ir3TaO12", "space_group": "R-3m", "property": "lattice thermal conductivity", "of": {"temperature_K": 300}, "method": {"name": "the phonons' Boltzmann equation with three-phonon, four-phonon and isotope scattering, and wave-like tunnelling between branches, on forces from r²SCAN", "program": "The DFT code, phono3py 4.13 and FourPhonon 1.3, with our own scripts for the force constants", "known_error": "In our test of r²SCAN near 300 K on 44 crystals that are bonded in three dimensions, it lay typically 13% above single crystals' measured values and 50% above polycrystals', and one in ten was off by a factor of 2."}, "notes": ["The crystal is taken as perfectly ordered, and any mixing of its elements on one kind of site, as in a solid solution, would usually lower the conductivity, and greatly if their masses differ widely.", "The conductivity is a mean over directions, for the perfect lattice as it is at 0 K, whether or not that survives to this temperature.", "The force constants were fitted to the forces in 70 randomly displaced supercells, with Born charges found by perturbation theory with r²SCAN.", "The strongest bonds set the cubic forces' share, which says little of a loosely held atom.", "The carriers' medians are weighted by the heat that each mode carries, and that of the free path needn't be the product of the other two. These medians follow whichever modes still carry the heat, so more scattering can raise them.", "Branches are counted from the lowest at each wavevector.", "The phonons' mesh has 441 wavevectors, and a listed mode's share of the heat is that of all its equivalent wavevectors together. The modes nearest Γ also stand for the longer waves that the mesh misses, so their shares, and those of the lowest frequencies, depend on the mesh.", "Tunnelling between branches is in the conductivity, and is left out of the shares of the heat and of the medians.", "An element's sites are numbered in the order in which the structure lists them.", "Wavevectors q are in the reciprocal axes of the conventional cell.", "The values leave out spin–orbit coupling."], "caution": "The crystal's structure or ground state is in some doubt; see the notes after the results.", "values": {"conductivity_W_per_m_K": 4.6, "conductivity_by_axis_W_per_m_K": {"a": 4.3, "b": 4.3, "c": 5.3}, "isotopically_pure_conductivity_W_per_m_K": 4.6, "conductivity_in_100_nm_grains_W_per_m_K": 3.5, "conductivity_by_axis_within_one_100_nm_grain_W_per_m_K": {"a": 3.2, "b": 3.2, "c": 4.2}, "frequency_below_which_heat_is_carried_in_100_nm_grains_cm-1": {"50%": 76, "90%": 274}, "percent_of_heat_by_the_lowest_three_branches_in_100_nm_grains": 44, "lattice_thermal_diffusivity_mm2_per_s": 1.9, "isochoric_heat_capacity_MJ_per_m3_K": 2.41, "heat_carriers": {"median_free_path_nm": 21, "median_speed_km_per_s": 2.3, "median_lifetime_ps": 9.7, "percent_of_heat_capacity_that_carries_half_the_heat": 1.5}, "frequency_below_which_heat_is_carried_cm-1": {"50%": 60, "90%": 229}, "percent_of_heat_by_frequency_cm-1": {"0 to 50": 40, "50 to 100": 29, "100 to 150": 12, "150 to 200": 6, "200 to 250": 4, "250 to 300": 3, "300 to 350": 3, "over 350": 3}, "percent_of_heat_by_branch": {"1": 15, "2": 18, "3": 21, "4": 3, "5": 5, "6": 2, "7 to 60": 35}, "modes_that_carry_the_most_heat": [{"branch": 3, "at": "q = (1/7, 0, 0)", "equivalent_wavevectors": 6, "frequency_cm-1": 47, "speed_km_per_s": 4.7, "lifetime_ps": 21, "percent_of_heat": 4.9}, {"branch": 3, "at": "q = (0, 1/7, 1/3)", "equivalent_wavevectors": 6, "frequency_cm-1": 50, "speed_km_per_s": 4.7, "lifetime_ps": 18, "percent_of_heat": 3.5}, {"branch": 3, "at": "q = (1/7, 0, 1/3)", "equivalent_wavevectors": 6, "frequency_cm-1": 49, "speed_km_per_s": 4.6, "lifetime_ps": 17, "percent_of_heat": 3.2}, {"branch": 3, "at": "q = (0, 0, 1/3)", "equivalent_wavevectors": 2, "frequency_cm-1": 21, "speed_km_per_s": 5.5, "lifetime_ps": 85, "percent_of_heat": 2.9}, {"branch": 2, "at": "q = (1/7, 0, 0)", "equivalent_wavevectors": 6, "frequency_cm-1": 26, "speed_km_per_s": 2.7, "lifetime_ps": 32, "percent_of_heat": 2.5}, {"branch": 3, "at": "q = (1/7, 0, 2/3)", "equivalent_wavevectors": 6, "frequency_cm-1": 59, "speed_km_per_s": 4.6, "lifetime_ps": 13, "percent_of_heat": 1.9}, {"branch": 3, "at": "q = (0, 1/7, 2/3)", "equivalent_wavevectors": 6, "frequency_cm-1": 59, "speed_km_per_s": 4.6, "lifetime_ps": 13, "percent_of_heat": 1.8}, {"branch": 2, "at": "q = (1/7, 0, 1/3)", "equivalent_wavevectors": 6, "frequency_cm-1": 28, "speed_km_per_s": 2.6, "lifetime_ps": 28, "percent_of_heat": 1.8}], "heat_capacity_weighted_anharmonic_linewidth_percent_of_frequency": 1.4, "cubic_forces_at_classical_thermal_displacements_percent_of_harmonic": 15, "four_phonon_percent_of_heat_carrying_phonons_scattering": 8, "tunnelling_percent_of_conductivity": 8}, "structure": {"cell": {"a": 5.784, "c": 28.613}, "sites": [["Ba", "6c", 0, 0, 0.2145], ["Ba", "6c", 0, 0, 0.3706], ["Ir", "3a", 0, 0, 0], ["Ir", "6c", 0, 0, 0.0877], ["Ta", "3b", 0, 0, 0.5], ["O", "18h", 0.1598, 0.8402, 0.9563], ["O", "18h", 0.1632, 0.8368, 0.5394]], "relaxed_in": "r²SCAN", "starting_structure": "a guess, made by putting other elements into another crystal's structure, and relaxing or resizing it with learned potentials"}, "ground_state": {"method": "r²SCAN", "program": "dft", "energy_above_hull_meV_per_atom": 0, "magnetic_order": "none"}, "notes_on_the_results": {"notes": ["The conductivity would be 9% higher without four-phonon scattering, and unchanged in the relaxation-time approximation.", "Our own correction for the longest sound waves, which phono3py's mesh samples poorly, gives 9% of the conductivity.", "The grains' walls are taken to scatter every phonon. The conductivity in grains includes 0.39 W/(m K) of tunnelling, which was calculated again with the walls' scattering added to the modes' widths. The values by axis within one grain include tunnelling.", "Tunnelling isn't calculated again for the mean values without four-phonon scattering and with one isotope of each element, but is held at 0.39 W/(m K).", "By the fitted force constants, the lowest optical mode at Γ is 78 cm⁻¹, moving the atoms mostly along c, with 73% of its kinetic energy on Ba (72% on Ba2) and 20% on Ir (13% on Ir2); and the lowest mode of the waves that double the cell, at q = (0, 0, 3/2), is 36 cm⁻¹, moving the atoms mostly perpendicular to c, with 32% of its kinetic energy on Ir (32% on Ir2), 30% on Ba (26% on Ba1), 23% on Ta and 16% on O (11% on O2). Under 40 cm⁻¹ the fit can be off by tens of cm⁻¹, and can hide a weak instability. A mode can be low because its atoms are heavy, so these shares needn't show which atom is held most loosely.", "A separate calculation of its harmonic spectrum, by frozen waves, found no imaginary mode at its own wavevectors.", "The remaining notes are on the crystal's structure and ground state.", "In r²SCAN, a gap as narrow as this crystal's is often half the real one, or less."]}, "run_times": {"this_property": ["Drawing of randomly displaced supercells: 2 s on 4 vCPUs (AMD EPYC).", "r²SCAN single point, 74 runs: from 22 s (60 atoms, 30 k-points) to 2.1 min (100 atoms, 48 k-points) on 16 vCPUs (AMD EPYC), summing to 61 min.", "r²SCAN DFPT permittivity and Born charges with their ground state (20 atoms, 196 k-points, further k-points of its own for the field's response): 17 s on 16 vCPUs (AMD EPYC).", "phono3py and FourPhonon, phonon Boltzmann transport with three-phonon scattering and randomly sampled four-phonon processes, after a fit of force constants to given forces (20 atoms, 441 three-phonon q-points): 6.1 min on 16 vCPUs (AMD EPYC).", "Together these used 18 vCPU-hours."]}}